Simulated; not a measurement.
{"series": "Pairs of an interstitial H with a defect on a site of Ga in β-Ga2O3, at the charge 0", "what_changes": "the partner", "about": "These values are gathered from the members' own records, and the series may have further members that aren't given here. A pair of members is compared in the methods that have both. The methods disagree on it if two put it in opposite orders, each by more than any stated margin, and it's otherwise too close to tell if one is within that margin. Signs are counted likewise. A percentage is null where the mean size is within the margin. Agreement between methods doesn't show that they're right.", "quantities": [{"quantity": "the relaxation volume, in Å³", "methods_and_checks": ["Plane-wave PAW DFT, from supercells' stresses, with each method on its own lattice. Against measurements, and as a share of their mean size, HSE06 missed the volumes of 12 dopants in Si, Ge, GaAs and diamond by 20% on average, the pressure shifts of 16 levels in Si, Ge, GaAs and InP by 19%, and the traceless dipoles of 6 defects in Si and diamond by 26%, with every clear sign right. Most of those levels' shifts are largely the band's own. No other host was checked, and so no oxide or nitride."], "members": [{"member": "Be on a site of Ga", "HSE06": -6.2, "DD-r²SCAN": -5.9, "r²SCAN": -6.1}, {"member": "Ca on a site of Ga", "HSE06": 13.3, "DD-r²SCAN": 13.2, "r²SCAN": 13.2, "HSEsol": 12.7}, {"member": "Fe on a site of Ga", "HSE06": 6.3, "DD-r²SCAN": 6.4, "r²SCAN": 6.1}, {"member": "Ge on a site of Ga", "HSE06": 3.6, "DD-r²SCAN": 3.5, "r²SCAN": 3.9}, {"member": "Hf on a site of Ga", "HSE06": 11.9, "DD-r²SCAN": 11.9, "r²SCAN": 11.8}, {"member": "Li on a site of Ga", "HSE06": 2.8, "DD-r²SCAN": 2.6, "r²SCAN": 2.5}, {"member": "Mg on a site of Ga", "HSE06": 4.4, "DD-r²SCAN": 4.4, "r²SCAN": 4.4, "HSEsol": 4.1}, {"member": "Zn on a site of Ga", "HSE06": 5.1, "DD-r²SCAN": 4.8, "r²SCAN": 4.7}, {"member": "Zr on a site of Ga", "HSE06": 12.2, "DD-r²SCAN": 12.4, "r²SCAN": 12.5}], "agreement": {"margin": 0.7, "all methods": {"on_each_member's_sign": {"agree": 9, "disagree": 0}, "on_each_pair's_order": {"agree": 32, "disagree": 0, "too_close_to_tell": 4}}, "DD-r²SCAN against HSE06": {"on_each_member's_sign": {"agree": 9, "disagree": 0}, "on_each_pair's_order": {"agree": 34, "disagree": 0, "too_close_to_tell": 2}, "mean_difference": -0.0111, "mean_absolute_difference_as_percent_of_the_mean_size": 2.0, "mean_absolute_difference_in_changes_between_members_as_percent_of_their_mean_size": 3.3}, "r²SCAN against HSE06": {"on_each_member's_sign": {"agree": 9, "disagree": 0}, "on_each_pair's_order": {"agree": 32, "disagree": 0, "too_close_to_tell": 4}, "mean_difference": -0.0444, "mean_absolute_difference_as_percent_of_the_mean_size": 2.7, "mean_absolute_difference_in_changes_between_members_as_percent_of_their_mean_size": 4.3}, "HSEsol against HSE06": {"on_each_member's_sign": {"agree": 2, "disagree": 0}, "on_each_pair's_order": {"agree": 1, "disagree": 0}, "mean_difference": -0.45, "mean_absolute_difference_as_percent_of_the_mean_size": 5.1, "mean_absolute_difference_in_changes_between_members_as_percent_of_their_mean_size": 3.4}}}]}